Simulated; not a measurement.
{"formula": "CdAt3", "space_group": "C2", "property": "Bader charges", "method": {"name": "r²SCAN+rVV10, with Bader's analysis of the density", "program": "our DFT code", "known_error": "In our tests on over 100 crystals, our DFT code's and VASP's mean charges of an element differed by 0.01 e in the median, and by about 0.3 e at most, in perchlorates, where our DFT code's match a calculation with all the electrons."}, "notes": ["Sites are numbered by element in the order of the structure's list, and are given only where an element's atoms differ by 0.05 e or more.", "A Bader charge is not an oxidation state: in a salt it's usually smaller, and in an alloy it also counts how the atoms share the space.", "Our own script averages the atoms' charges, and gives any maximum of the density on a bond between two like atoms of a non-metal or metalloid to those atoms.", "The values leave out spin–orbit coupling.", "The remaining notes are on the crystal's structure and ground state.", "Nearly all the compounds of At from which the hull is built are copies of like elements' compounds, so a missing competing phase is likelier than usual.", "Spin–orbit coupling, left out unless a result names it, is strong in At. In our r²SCAN tests it raised four astatides' formation energies by 0.2 eV per At atom, lowered KAtF₄'s by as much, and narrowed the astatides' gaps by up to 0.9 eV.", "The gap in r²SCAN+rVV10 is typically 20 to 30% too narrow, by our tests.", "With spin–orbit coupling a gap in r²SCAN+rVV10 is usually too narrow, so it needn't be nearer the real one than the gap without."], "values": {"mean_charges_e": {"Cd": 0.69, "At": -0.23}, "charges_of_unlike_sites_e": {"At1": -0.34, "At2": 0.01, "At3": -0.33, "At4": -0.2}, "mean_basin_volumes_Å3": {"Cd": 23.9, "At": 50.6}}, "structure": {"cell": {"a": 12.79, "b": 7.047, "c": 8.803, "beta": 117.65}, "sites": [["Cd", "4c", 0.1855, 0, 0.0818], ["At", "2a", 0, 0.724, 0], ["At", "2b", 0, 0.7497, 0.5], ["At", "4c", 0.1115, 0.2496, 0.7885], ["At", "4c", 0.2287, 0.2593, 0.3622]], "relaxed_in": "r²SCAN+rVV10", "starting_structure": "a guess, made by putting other elements into another crystal's structure, with its cell estimated from like compounds, by learned potentials and a fit to DFT's volumes"}, "ground_state": {"method": "r²SCAN+rVV10", "program": "our DFT code", "energy_above_hull_meV_per_atom": 26, "magnetic_order": "none"}, "run_times": {"this_property": ["Our DFT code, r²SCAN+rVV10 single point with Bader charges (8 atoms, 120 k-points): 52 s on 4 vCPUs (AMD EPYC)."]}}